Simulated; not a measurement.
{"reaction": "SnCl4 + PH3 → Sn(PH2)Cl3 + HCl", "what": "Protolysis in the gas: the PH2 of PH3 takes the place of Cl on Sn, and that leaves with its H.", "about": "One reaction of two uncharged molecules in the gas. The first is a precursor for atomic layer or chemical vapour deposition, a fragment of one or the product of its earlier exchanges, and the other a co-reactant, etchant, by-product or radical that it may meet. Such reactions run where doses overlap, and are only analogues of those on a surface. The reaction was listed by rule, so the same pair may react faster in another way, and its molecules may never have been made. Each is taken as a monomer, though some, such as BH3 and many of Al's, dimerise. Formulas show which atoms are joined, and no multiple bonds.", "method": {"program": "PySCF 2.15.1, in Gaussian basis sets with density fitting. Elements beyond Kr have scalar-relativistic core potentials, and lighter ones no relativity.", "search": "The learned potential OrbMol-v2 searched each molecule's shapes, conformers and spins. It sought the path from random guesses with the bonds half made, and by drawing the free molecules together, and followed each saddle down on both sides. Isomers of one complex are taken to interconvert freely.", "structures": "The lowest few forms of each molecule and the lowest path's saddles were relaxed in ωB97X-D3(BJ), in def2-TZVP with def2-SVP on C and H. So were that path's intermediates, and the reactants' complex and the deepest one where the potential binds them by over 34 kJ/mol, in one whole spin. That functional also gave the harmonic vibrations (by finite differences), the dipoles, the Mayer bond orders and the Hirshfeld charges, whose free atoms are spherical, spin-restricted Hartree–Fock ones.", "energies": "Single points on those structures in def2-TZVPD, with no counterpoise correction. ωB97M-V is the main method, and each molecule has the spin that is lowest in it. Open shells are unrestricted, and so is a singlet saddle, pair's complex or molecule with a partly filled d shell, where ωB97X-D3(BJ) finds that lower. Those states were tested for stability only in that functional, from which the others start. The d⁰ molecules of Cr, Ru and Os were tested too, unless a doubt says otherwise, but are taken as open shells only where all four functionals prefer that by 8 kJ/mol or more, since exact exchange favours it. Other singlet molecules are restricted and untested. r²SCAN has no exact exchange, and usually puts barriers too low. Spin–orbit coupling is left out, but for the levels of free O, OH and halogen atoms, which are from separate first-order PBE0 runs in our DFT code.", "CCSD(T)": "On restricted Hartree–Fock orbitals with a frozen core, in def2-TZVPP, plus MP2's change on going to def2-QZVPP. It isn't extrapolated to a complete basis. Transition metals' outer s and p shells, and the d shells of Ga to Br and In to I, are correlated in these valence bases with no counterpoise correction, which overbinds their saddles and complexes (by up to 26 kJ/mol, or 39%, in a few tests in MP2).", "thermal_terms": "Ideal gases at 1 bar, of rigid rotors with unscaled harmonic vibrations, each in one conformer. The entropy of modes under about 100 cm⁻¹ is damped by Grimme's formula. All the methods share these terms.", "rates": "Transition-state theory from the free reactants over each saddle, with Eckart's tunnelling. That is in series with their meeting, as hard spheres 5 Å across, and with the products' parting, by detailed balance with such a meeting (or for a single product, with its falling apart at kT/h). They're forward rates, in the limit of high pressure, with any complex in a steady state. An error of 10 kJ/mol changes one eightfold at 300 °C. The shared entropies' error can be tenfold too, and isn't in the spread."}, "known_errors": ["Against measurements on small molecules, ωB97M-V missed three of our five marks. Its reaction enthalpies are off by 7 kJ/mol on average (8%) in 27 cases with no transition metal, which passed, and by 20 (24%) in 14 with one, which missed. Its 16 rates of abstraction are off threefold on average, which passed. Its 12 other rates are off twentyfold, and their changes between like cases by 106%, which missed. The worst are its only two of transition metals: Ti(NMe2)4 with NH3 is ten million times too slow, for no known reason, and Fe(CO)4 with H2, which changes spin, 20,000 times too fast. Its 20 activation energies are off by 7 kJ/mol (42%), which missed. In that order CCSD(T), which lacks that Ti case, is off by 6%, 16%, elevenfold, eightfold and 21%. Four more cases have no calculated rate. Nearly all the rates are of silanes and germanes, and none is of Mo, W, Ru, Rh or Ir, nor of an exchange between centres, a silylation, an addition to an oxo or a transfer of O.", "In 47 random cases with a rate, most of them small, a separate search from other random starts gave one over ten times higher in 1 (2%), by 300,000 times, and over ten times lower in 2.", "DFT refines only the potential's lowest saddle for a stage, unless that fails. "], "molecules": {"SnCl4": {"spin": "singlet", "reacting_bonds": ["Sn–Cl 2.28 Å, order 1.04"], "charges_e": ["Sn +0.56"], "dipole_D": 0.02, "symmetry_number": 12}, "PH3": {"spin": "singlet", "reacting_bonds": ["H–P 1.42 Å, order 0.98"], "dipole_D": 0.72, "symmetry_number": 3}, "Sn(PH2)Cl3": {"spin": "singlet", "reacting_bonds": ["Sn–P 2.45 Å, order 1.02"], "charges_e": ["Sn +0.48"], "dipole_D": 3.06, "symmetry_number": 1}, "HCl": {"spin": "singlet", "reacting_bonds": ["H–Cl 1.28 Å, order 0.99"], "dipole_D": 1.26, "symmetry_number": 1}}, "reaction_enthalpy_at_298_K_kJ_mol": {"ωB97M-V": 23.9, "PW6B95-D3(BJ)": 21.3, "PBE0-D3(BJ)": 16.7, "r²SCAN-D4": 22.3, "CCSD(T)": 24.1, "range": "7.4 kJ/mol, 34% of their mean size", "signs": "agree"}, "of_which_zero_point_kJ_mol": -2.2, "reaction_entropy_at_298_K_J_mol_K": 18.0, "ωB97M-V_reaction_free_energy_at_1_bar_kJ_mol": {"100 °C": 17.4, "200 °C": 15.9, "300 °C": 14.3, "400 °C": 12.6}, "paths": [{"whole_spin": "singlet", "tries": 192, "path": "The lowest found. A lower one may exist.", "stages": [{"saddle_between": "the reactants' complex and the products' complex, by descents in DFT", "imaginary_mode_cm-1": "1056i", "enthalpy_over_the_free_reactants_at_298_K_kJ_mol": {"ωB97M-V": 121.3, "PW6B95-D3(BJ)": 109.8, "PBE0-D3(BJ)": 92.3, "r²SCAN-D4": 92.0, "CCSD(T)": 122.4, "range": "30.4 kJ/mol, 28% of their mean size", "signs": "agree"}, "of_which_zero_point_kJ_mol": -2.2, "entropy_at_298_K_J_mol_K": -126.7, "parting": ["Sn–Cl 2.75 Å, order 0.46", "H–P 1.60 Å, order 0.57"], "forming": ["Sn–P 2.49 Å, order 0.80", "H–Cl 1.66 Å, order 0.37"], "other_bonds_between_the_two": ["Cl–P 2.98 Å, order 0.14"], "charge_on_the_first_reactants_atoms_e": -0.31, "structure_Å": "Sn 0.00 0.00 0.00; Cl 0.01 1.84 -1.44; Cl 0.91 -1.58 -1.37; Cl 0.36 -1.77 2.07; Cl -2.24 -0.14 0.44; P 1.52 0.95 1.73; H 0.79 1.94 2.42; H 2.60 1.67 1.19; H 1.41 -0.51 2.36"}]}], "rates": {"°C": [100, 200, 300, 400], "log10_rate_constant_cm3_per_molecule_and_s": {"ωB97M-V": [-29.7, -26.1, -23.7, -22.0], "PW6B95-D3(BJ)": [-28.1, -24.9, -22.7, -21.1], "PBE0-D3(BJ)": [-25.7, -22.9, -21.1, -19.8], "r²SCAN-D4": [-25.6, -22.9, -21.1, -19.7], "CCSD(T)": [-29.9, -26.3, -23.8, -22.1], "range": [4.3, 3.4, 2.7, 2.4]}, "ωB97M-V_log10_chance_per_collision": [-20.3, -16.8, -14.4, -12.7], "ωB97M-V_limited_at_300_°C_by": "a saddle", "ωB97M-V_tunnelling_factor_at_the_highest_saddle": [2.2, 1.6, 1.4, 1.3]}, "run_times": ["search over shapes, conformers and spins, with the learned potential OrbMol-v2, 4 runs (2 to 7 atoms): 10 to 17 s each on 4 vCPUs (AMD EPYC, Intel Xeon).", "ωB97X-D3(BJ) relaxations and vibrations, and single points in four functionals, in PySCF, 2 runs (5 to 7 atoms): 148 to 254 s each on 8 vCPUs (AMD EPYC, Intel Xeon).", "ωB97X-D3(BJ) relaxations and vibrations, and single points in four functionals, in PySCF, 2 runs (2 to 4 atoms): 8 to 21 s each on 4 vCPUs (AMD EPYC).", "search for a reaction's path, with the learned potential OrbMol-v2, 2 runs (9 atoms): 186 to 297 s each on 16 vCPUs (AMD EPYC).", "ωB97X-D3(BJ) saddle search and vibrations, and single points in four functionals, in PySCF (9 atoms): 3,123 s on 8 vCPUs (Intel Xeon).", "CCSD(T) in a triple-zeta basis, and MP2 in that and a quadruple-zeta one, in PySCF (9 atoms): 1,887 s on 16 vCPUs (Intel Xeon).", "CCSD(T) in a triple-zeta basis, and MP2 in that and a quadruple-zeta one, in PySCF, 2 runs (5 to 7 atoms): 290 to 451 s each on 8 vCPUs (AMD EPYC).", "CCSD(T) in a triple-zeta basis, and MP2 in that and a quadruple-zeta one, in PySCF, 2 runs (2 to 4 atoms): 4 to 7 s each on 4 vCPUs (AMD EPYC)."]}